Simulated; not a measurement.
{"property": "energy of slip along a plane", "host": "InP", "host_structure": "zinc-blende", "slip": "slip by 1/6[1 1 -2] on (1 1 1), in the glide set", "series": ["The slip by 1/6[1 1 -2] on (1 1 1), in the glide set in zinc-blende crystals", "Slip in zinc-blende InP"], "definition": "It's the generalised stacking-fault energy: the excess over the perfect crystal, for each unit of area, as the crystal above a plane slips on that below. Its highest value is the unstable fault energy, and isn't a dislocation's Peierls barrier. On the straight path the atoms and the cell relax only along the normal. No atom relaxes along the vector, and the plane keeps its smallest cell, so a lower route may exist.", "method": "r²SCAN, with plane waves and PAW, in a leaning periodic cell of 12 atoms with no vacuum, and one slip plane in its 20 Å. The learned potential PET-MAD mapped 99 shifts, up to 0.8 Å to either side of the straight path. It found no route over 4% lower, and r²SCAN's top fell by under 2% when it was shaken and freed sideways. The plane waves faded out smoothly about a cutoff of 360 eV, with Gaussian smearing of 0.05 eV, and energies are taken to zero width. It was relaxed on 7×7×1 k-points, and its energy is on 11×11×1. The DFT code's search for lower electronic states ran on each final structure, and included magnetic ones. HSE06, PBEsol and LDA repeated the highest points and the end as single points on r²SCAN's structures, at 300, 300 and 300 eV. The structures were scaled by 0.995 for PBEsol and 0.987 for LDA, which brings the pure host to that functional's own volume. HSE06 took the coarser mesh, and its energies add r²SCAN's change from that to the finer one. There is no spin–orbit coupling, and no vibration or temperature. Neighbours are listed out to 3.12 Å, or to 1.22 times the nearest one's distance if that is more.", "known_errors": "The energy of slip hasn't been checked against measurements. Cells half as long again moved six curves' tops by 0.3% on average. A search on a wider grid, with about four times the points, found no lower unbroken path for any of 20 curves drawn at random.", "geometry_r2SCAN": {"vector_in_the_printed_cells_ang": [2.088, 1.206, 0.0], "its_length_ang": 2.412, "gap_between_the_atomic_planes_ang": 0.853}, "straight_path": {"highest_energy_mJ_per_m2": {"r2SCAN": 1105, "HSE06": 1111, "PBEsol": 1105, "LDA": 1166}, "its_share_of_the_vector": 0.5, "steepest_slope_r2SCAN_GPa": 14.97, "curve_r2SCAN": {"share_of_the_vector": [0.1, 0.2, 0.3, 0.4, 0.5, 0.6, 0.7, 0.8, 0.9, 1.0], "energy_mJ_per_m2": [182, 531, 842, 1039, 1105, 1043, 850, 543, 199], "restoring_stress_GPa": [12.94, 14.61, 10.77, 5.45, 0.08, -5.29, -10.59, -14.42, -12.77, 0.0], "expansion_along_the_normal_ang": [0.04, 0.13, 0.2, 0.26, 0.27, 0.26, 0.21, 0.13, 0.06, 0.01], "gap_on_the_mesh_eV": [1.46, 1.05, 0.78, 0.65, 0.61, 0.66, 0.8, 1.07, 1.44, 1.7], "shortest_distance_across_the_plane_ang": ["P–In 2.47", "P–In 2.43", "P–In 2.41", "P–In 2.40", "P–In 2.40", "P–In 2.40", "P–In 2.41", "P–In 2.43", "P–In 2.47", "P–In 2.56"]}, "at_the_highest_point_r2SCAN": {"on_the_coarser_mesh_mJ_per_m2": 1105, "nearest_inequivalent_atoms": [{"element": "P", "height_ang": -3.97, "neighbours_ang": "1 In at 2.548, 3 In at 2.559", "bader_charge_e": -0.97}, {"element": "In", "height_ang": -3.12, "neighbours_ang": "1 P at 2.522, 3 P at 2.559", "bader_charge_e": 1.0}, {"element": "P", "height_ang": -0.59, "neighbours_ang": "2 In at 2.403, 1 In at 2.522", "bader_charge_e": -0.98}, {"element": "In", "height_ang": 0.59, "neighbours_ang": "2 P at 2.403, 1 P at 2.531", "bader_charge_e": 0.94}, {"element": "P", "height_ang": 3.13, "neighbours_ang": "1 In at 2.531, 3 In at 2.560", "bader_charge_e": -0.97}, {"element": "In", "height_ang": 3.98, "neighbours_ang": "1 P at 2.548, 3 P at 2.560", "bader_charge_e": 0.98}], "cell_ang": [[4.177, 0.0, 0.0], [2.088, 3.617, 0.0], [1.044, 0.603, 20.735]], "atoms_ang": ["In 2.088 1.206 0.340", "P 2.088 1.206 2.888", "In 4.177 2.411 3.749", "P 4.177 2.411 6.297", "In 6.265 3.617 7.155", "P 6.265 3.617 9.677", "In 3.133 1.809 10.866", "P 3.133 1.809 13.397", "In 5.221 3.014 14.255", "P 5.221 3.014 16.804", "In 1.044 0.603 17.665", "P 1.044 0.603 20.214"]}}, "perfect_crystal_r2SCAN": {"space_group": "F-43m (216)", "unstrained_cell_to_which_the_indices_refer": {"a_ang": 5.907, "b_ang": 5.907, "c_ang": 5.907, "alpha": 90.0, "beta": 90.0, "gamma": 90.0}, "bulk_modulus_at_fixed_shape_and_sites_GPa": 68, "unstrained_gap_eV": 1.03, "atoms": [{"element": "In", "neighbours_ang": "4 P at 2.558", "bader_charge_e": 0.98}, {"element": "P", "neighbours_ang": "4 In at 2.558", "bader_charge_e": -0.98}]}, "run_times": ["r²SCAN relaxation of the perfect crystal, in the DFT code (2 atoms): 7 s on 8 vCPUs (AMD EPYC).", "a search of paths of slip on the learned potential PET-MAD (8 atoms): 17 s on 16 vCPUs (AMD EPYC).", "r²SCAN single points of the perfect crystal, in the DFT code (12 atoms): 16 s on 8 vCPUs (AMD EPYC).", "r²SCAN relaxations and single points along a slip, in the DFT code, 2 runs (12 atoms): 39 to 403 s each on 16 vCPUs (AMD EPYC, Intel Xeon).", "HSE06 single points on r²SCAN's structures, in the DFT code (12 atoms): 94 s on 16 vCPUs (Intel Xeon 6975P-C).", "PBEsol search for the perfect crystal's volume, in the DFT code (2 atoms): 4 s on 8 vCPUs (AMD EPYC).", "PBEsol single points on r²SCAN's structures, in the DFT code (12 atoms): 18 s on 16 vCPUs (Intel Xeon 6975P-C).", "LDA search for the perfect crystal's volume, in the DFT code (2 atoms): 4 s on 8 vCPUs (AMD EPYC).", "LDA single points on r²SCAN's structures, in the DFT code (12 atoms): 45 s on 16 vCPUs (AMD EPYC)."]}